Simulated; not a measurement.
{"material": "P-43m Cu₃TaSe₄(100) on I4mm Pb₂ZrTiO₆(110) [perovskite (100)]", "family": "junctions of semiconductors and insulators", "design": {"substrate": "Pb2ZrTiO6", "film": "Cu3TaSe4", "fit": 1}, "method": "One abrupt interface between two stoichiometric slabs in vacuum, at 0 K, with the film strained to the substrate. Indices are on the axes of each space group's standard setting. Each crystal was relaxed beforehand in r²SCAN+rVV10 in VASP. The learned potential PET-MAD ranked its faces and endings, and with D3 chose the arrangement, and but for magnetic metals and some other magnets set the film's thinning and inner displacements and each slab's far face, which DFT holds as they are. r²SCAN+rVV10 in our DFT code (PAW, 480 eV, dipole correction) relaxed up to 6 Å on each side of the interface, and the same atoms of each slab alone, for up to three pairs of endings. The values are those of the pair with the highest work of separation less the cost of its two cuts, which is the potential's less what the bare slabs gain in DFT. That pair's bare film is then compared, by its shape, with a table, made once beforehand, of the substrates that this library's calculations relaxed for the same cut of its face. Here the most like of them lies clearly above the lowest in a cell that tiles this one, of those with no more paired anions. So the film is also started from that lowest slab, strained to fit, and relaxed and run in the same way as the search's. It ends 0.19 J/m² lower, so the work of separation, the film's bare levels and the dipole are that film's. The field that carries the film's band edges to the interface in the joined cell is still fitted with the search's own film. Band edges are those of the unstrained bulk crystals in HSE06, plus any spin–orbit shift, lined up by the atoms' potentials in each slab's middle, and followed to the interface along any field there. The spin–orbit shifts of Pb₂ZrTiO₆ are HSE06's own, on that build. They're how far the whole zone's edges move, against the mean potential, when the coupling is turned on. The spin–orbit shifts of Cu₃TaSe₄ are from r²SCAN in VASP.", "check_against_measurements": {"summary": "The valence offsets were compared with published measurements on 103 pairs, whatever face was measured, and the conduction offsets on 40, many of them derived from measured gaps. They were 0.91 and 0.93 eV off (root mean square). Half of the valence offsets were within 0.38 eV, but 19 missed by over 1 eV, and the worst by 3.9 eV. Sorted afterwards, those with a face that is said to be made neutral by a partly filled plane, or with a warning of a field, did no better than predicting no change, and those with a gap of over 6 eV were about 1.2 eV off. The work and the dipole are unchecked. About a fifth of the library was added after this comparison: most of its magnets, ordered alloys and semimetals, every crystal of over 24 atoms, and those with Pr, Nd or a noble gas.", "properties": {"valence offset": {"bar": "missed, with a mean error in a change of 0.92 eV, against a bar of 0.35 and 1.76 for predicting no change", "least_change_taken_as_resolved": "0.95 eV"}, "conduction offset": {"bar": "missed, with a mean error in a change of 0.70 eV, against a bar of 0.35 and 1.42 for predicting no change", "least_change_taken_as_resolved": "0.95 eV"}}}, "known_limit": "Our DFT code often warns that a k-mesh, which is shifted off Γ, lacks the crystal's symmetry. For 107 bulk crystals with that warning, the HSE06 gaps were within 0.1 eV of VASP's. Its effect on the slabs is untested.", "warnings": ["Pb₂ZrTiO₆ is a small ordered cell, which stands for a crystal whose mixed atoms are usually disordered. Its gap and band edges may differ from a random one's by a few tenths of an eV.", "Nothing tests how far the two crystals would react in time, or whether this interface could be grown. Other faces, endings or oxygen contents can give very different values."], "caution": "Some of these results are doubtful; see the notes after them.", "substrate": {"formula": "Pb2ZrTiO6", "space_group": "I4mm", "lattice_lengths_A": [5.683, 5.683, 8.287], "face": "(110)", "cells_in_the_ending": 1, "outer_planes_before_relaxing": "ZrTiO₄, Pb₂O₂ at 2.0 Å", "on_the_relaxed_bare_face": "each element's outermost atom lies at a depth of 0.0 Å for O, 0.3 Å for Zr, 0.3 Å for Ti and 1.6 Å for Pb", "hse06_gap_eV": 3.11, "r2scan_rvv10_gap_without_spin_orbit_coupling_eV": 2.58, "spin_orbit_coupling_included": true, "bare_ionisation_energy_eV": 6.2, "bare_electron_affinity_eV": 3.09}, "film": {"formula": "Cu3TaSe4", "space_group": "P-43m", "lattice_lengths_A": [5.619, 5.619, 5.619], "face": "(100)", "cells_in_the_ending": 2, "outer_planes_before_relaxing": "Cu, Se₄ at 1.4 Å, Cu₄Ta₂ at 2.8 Å", "on_the_relaxed_bare_face": "each element's outermost atom lies at a depth of 0.0 Å for Se, 1.3 Å for Cu and 1.4 Å for Ta", "note": "The lattice lengths are the unstrained crystal's, and the bare levels the strained film's.", "hse06_gap_eV": 2.39, "r2scan_rvv10_gap_without_spin_orbit_coupling_eV": 1.74, "spin_orbit_coupling_included": true, "bare_ionisation_energy_eV": 6.12, "bare_electron_affinity_eV": 3.73}, "fit": "2 cells of Cu₃TaSe₄(100) on 2 of Pb₂ZrTiO₆(110), with [011] along [1-10], in 66.6 Å² and 164 atoms; the film is strained by +4.3% and +1.1% in the plane and −1.1% along its normal", "values": {"valence_offset_eV": 0.34, "conduction_offset_eV": -0.37, "work_of_separation_J_per_m2": 0.68, "shortest_distance_across_A": 1.87, "interface_dipole_eV": 0.26, "alignment": "straddling (type I), with the lower conduction edge in Cu₃TaSe₄ and the higher valence edge in Cu₃TaSe₄"}, "standard_errors": {}, "definitions": {"valence_offset_eV": "The film's valence edge less the substrate's.", "conduction_offset_eV": "The film's conduction edge less the substrate's.", "work_of_separation_J_per_m2": "The energy to part the interface into two relaxed slabs, with the film still strained.", "shortest_distance_across_A": "The shortest distance between an atom of the substrate and one of the film.", "interface_dipole_eV": "How far joining raises the film's levels against the substrate's, from where a common vacuum level puts them."}, "search": ["the learned potential PET-MAD, with D3's dispersion, relaxed 32 placings of 2 pairs of endings, and has a work of separation of 0.97 J/m² for this one, against its own bare slabs", "Pb₂ZrTiO₆ ends, before relaxing and in one cell of its face, in ZrTiO₄, Pb₂O₂ at 2.0 Å", "Cu₃TaSe₄(100) is made neutral by a partly filled outer plane, and ends, before relaxing and in 2 cells of its face, in Cu, Se₄ at 1.4 Å, Cu₄Ta₂ at 2.8 Å", "Pb₂ZrTiO₆'s indices are on its ordered cell's axes, and its (110) is the (100) face of its parent perovskite"], "other_endings": ["with Pb₂ZrTiO₆ ending in Pb₂O₂, ZrTiO₄ at 2.1 Å, the search's own cells rank 0.16 J/m² behind in the same DFT, and that pair was taken no further"], "bonding": "shortest distance across 1.87 Å (Cu–O, the film's atom first); contacts within 1.17 times their covalent radii and 0.7 Å of both atoms' shortest: Cu–O 1.5 per nm² at 1.87 Å, Se–Zr 3.0 per nm² at 3.01–3.12 Å, Se–Ti 3.0 per nm² at 3.08–3.22 Å", "structure": {"cell_A": [[5.595, 5.769, 0.0], [-5.949, 5.769, 0.0], [0.0, 0.0, 56.0]], "symbols": "O Pb Pb O Zr Ti O O O O O Pb Pb O Zr Ti O O O O O Pb Pb O Zr Ti O O O O O Pb Pb O Zr Ti O O O O O Pb Pb O Zr Ti O O O O O Pb Pb O Zr Ti O O O O O Pb Pb O Zr Ti O O O O O Pb Pb O Zr Ti O O O O O Pb Pb O Zr Ti O O O O O Pb Pb O Zr Ti O O O O Cu Se Se Se Se Cu Cu Ta Cu Cu Ta Se Se Se Se Cu Cu Se Se Se Se Cu Cu Ta Cu Cu Ta Se Se Se Se Cu Cu Se Se Se Se Cu Cu Ta Cu Cu Ta Se Se Se Se Cu Cu Se Se Se Se Cu Cu Ta Cu Cu Ta Se Se Se Se Cu", "substrate_atoms": 100, "positions_from_the_learned_potential_A": [[-1.15, 7.33, 7.24], [-1.85, 9.63, 7.34], [1.29, 1.42, 7.26], [1.71, 3.7, 7.37], [-1.45, 6.9, 9.23], [1.47, 4.09, 9.19], [-2.52, 8.63, 9.29], [-0.03, 5.16, 9.13], [2.82, 5.53, 9.15], [0.63, 2.26, 9.33], [1.75, 3.92, 11.2], [-4.52, 7.1, 11.34], [-1.76, 9.86, 11.29], [-1.23, 6.88, 11.32], [1.51, 4.14, 13.28], [-1.45, 7.01, 13.28], [0.11, 5.5, 13.28], [-2.77, 8.28, 13.28], [0.28, 2.45, 13.28], [3.16, 5.42, 13.28], [-1.26, 6.82, 15.23], [-1.7, 10.05, 15.29], [-4.5, 7.16, 15.29], [1.72, 3.93, 15.34], [-1.47, 7.02, 17.3], [1.52, 4.12, 17.3], [-2.87, 8.38, 17.3], [0.2, 5.4, 17.3], [3.07, 5.33, 17.3], [0.36, 2.53, 17.3], [1.72, 3.93, 19.25], [-4.5, 7.16, 19.3], [-1.7, 10.05, 19.3], [-1.26, 6.82, 19.36], [1.48, 4.09, 21.3], [-1.47, 6.99, 21.33], [0.13, 5.51, 21.33], [-2.7, 8.35, 21.3], [0.26, 2.43, 21.24], [3.14, 5.41, 21.26], [-1.23, 6.96, 23.31], [-1.56, 10.03, 23.08], [-4.27, 6.96, 23.79], [1.75, 4.06, 23.37], [-1.39, 7.05, 25.35], [1.61, 4.2, 25.17], [-2.93, 8.31, 25.31], [0.16, 5.35, 25.26], [2.98, 5.37, 25.5], [0.29, 2.57, 25.23], [-0.97, 1.56, 7.24], [-1.67, 3.86, 7.34], [1.12, 7.19, 7.26], [1.54, 9.47, 7.37], [4.32, 6.9, 9.23], [1.3, 9.86, 9.19], [-2.34, 2.86, 9.29], [-0.21, 10.93, 9.13], [-2.96, 5.53, 9.15], [0.45, 8.03, 9.33], [-4.03, 3.92, 11.2], [1.26, 7.1, 11.34], [-1.59, 4.09, 11.29], [-1.05, 1.11, 11.32], [1.33, 9.91, 13.28], [4.32, 7.01, 13.28], [-0.07, 11.27, 13.28], [3.0, 8.28, 13.28], [0.1, 8.22, 13.28], [-2.62, 5.42, 13.28], [4.51, 6.82, 15.23], [-1.53, 4.28, 15.29], [1.27, 7.16, 15.29], [1.54, 9.7, 15.34], [4.31, 7.02, 17.3], [1.34, 9.89, 17.3], [2.9, 8.38, 17.3], [0.03, 11.17, 17.3], [-2.7, 5.33, 17.3], [0.18, 8.3, 17.3], [1.54, 9.7, 19.25], [1.27, 7.16, 19.3], [-1.53, 4.28, 19.3], [4.51, 6.82, 19.36], [-4.2, 4.14, 21.31], [-1.27, 1.28, 21.31], [-0.14, 11.16, 21.34], [3.0, 8.28, 21.28], [0.15, 8.19, 21.29], [-2.65, 5.49, 21.27], [4.36, 6.78, 23.28], [-1.41, 4.14, 23.75], [1.24, 7.08, 23.2], [1.43, 9.66, 23.37], [4.23, 6.91, 25.27], [1.3, 9.81, 25.21], [-2.63, 2.66, 25.28], [-5.53, 5.43, 25.24], [-2.77, 5.43, 25.17], [0.16, 8.37, 25.4], [0.14, 8.34, 48.76], [1.62, 6.93, 47.64], [-1.31, 9.77, 47.63], [-4.14, 6.91, 47.65], [-1.14, 4.0, 47.65], [0.18, 5.46, 46.24], [-2.55, 2.65, 46.23], [0.16, 8.35, 46.22], [-5.47, 5.47, 46.24], [-2.74, 8.29, 46.23], [0.33, 2.58, 46.38], [-4.04, 4.03, 44.85], [-1.25, 6.9, 44.86], [1.71, 4.01, 44.93], [-1.05, 1.15, 44.93], [0.15, 8.35, 43.5], [0.32, 2.58, 43.5], [1.6, 6.95, 42.11], [-1.31, 9.75, 42.1], [-4.17, 6.95, 42.11], [-1.13, 3.98, 42.1], [0.23, 5.46, 40.71], [-2.56, 2.58, 40.69], [0.15, 8.35, 40.72], [-5.54, 5.46, 40.71], [-2.73, 8.35, 40.69], [0.33, 2.58, 40.72], [-4.05, 4.03, 39.34], [-1.25, 6.9, 39.34], [1.72, 4.03, 39.34], [-1.07, 1.13, 39.34], [0.15, 8.35, 37.94], [0.32, 2.58, 37.94], [1.6, 6.95, 36.55], [-1.31, 9.75, 36.55], [-4.17, 6.95, 36.55], [-1.13, 3.98, 36.55], [0.23, 5.46, 35.15], [-2.56, 2.58, 35.14], [0.15, 8.35, 35.17], [-5.54, 5.46, 35.15], [-2.73, 8.35, 35.14], [0.33, 2.58, 35.17], [-4.05, 4.03, 33.78], [-1.25, 6.9, 33.78], [1.72, 4.03, 33.78], [-1.07, 1.13, 33.78], [0.15, 8.35, 32.36], [0.32, 2.59, 32.42], [1.57, 6.98, 30.94], [-1.27, 9.73, 30.95], [-4.19, 6.94, 31.05], [-1.15, 3.99, 31.05], [0.19, 5.45, 29.62], [-2.57, 2.66, 29.58], [0.14, 8.35, 29.51], [-5.46, 5.46, 29.59], [-2.75, 8.3, 29.63], [0.32, 2.58, 29.7], [-4.03, 4.06, 28.21], [-1.33, 6.83, 28.29], [1.75, 4.04, 28.31], [-1.09, 1.1, 28.29], [0.39, 2.53, 27.11]], "relaxed_positions_A": [[-1.15, 7.33, 7.24], [-1.85, 9.63, 7.34], [1.29, 1.42, 7.26], [1.71, 3.7, 7.37], [-1.45, 6.9, 9.23], [1.47, 4.09, 9.19], [-2.52, 8.63, 9.29], [-0.03, 5.16, 9.13], [2.82, 5.53, 9.15], [0.63, 2.26, 9.33], [1.75, 3.92, 11.2], [-4.52, 7.1, 11.34], [-1.76, 9.86, 11.29], [-1.23, 6.88, 11.32], [1.51, 4.14, 13.28], [-1.45, 7.01, 13.28], [0.11, 5.5, 13.28], [-2.77, 8.28, 13.28], [0.28, 2.45, 13.28], [3.16, 5.42, 13.28], [-1.26, 6.82, 15.23], [-1.7, 10.05, 15.29], [-4.5, 7.16, 15.29], [1.72, 3.93, 15.34], [-1.47, 7.02, 17.3], [1.52, 4.12, 17.3], [-2.87, 8.38, 17.3], [0.2, 5.4, 17.3], [3.07, 5.33, 17.3], [0.36, 2.53, 17.3], [1.72, 3.93, 19.25], [-4.5, 7.16, 19.3], [-1.7, 10.05, 19.3], [-1.26, 6.82, 19.36], [1.48, 4.09, 21.3], [-1.47, 6.99, 21.31], [0.17, 5.55, 21.36], [-2.72, 8.33, 21.3], [0.22, 2.46, 21.25], [3.15, 5.39, 21.26], [-1.23, 6.99, 23.32], [-1.54, 9.99, 23.05], [-4.28, 6.96, 23.8], [1.78, 4.08, 23.37], [-1.39, 7.06, 25.34], [1.62, 4.19, 25.17], [-2.95, 8.32, 25.34], [0.15, 5.35, 25.26], [2.96, 5.37, 25.58], [0.28, 2.58, 25.26], [-0.97, 1.56, 7.24], [-1.67, 3.86, 7.34], [1.12, 7.19, 7.26], [1.54, 9.47, 7.37], [4.32, 6.9, 9.23], [1.3, 9.86, 9.19], [-2.34, 2.86, 9.29], [-0.21, 10.93, 9.13], [-2.96, 5.53, 9.15], [0.45, 8.03, 9.33], [-4.03, 3.92, 11.2], [1.26, 7.1, 11.34], [-1.59, 4.09, 11.29], [-1.05, 1.11, 11.32], [1.33, 9.91, 13.28], [4.32, 7.01, 13.28], [-0.07, 11.27, 13.28], [3.0, 8.28, 13.28], [0.1, 8.22, 13.28], [-2.62, 5.42, 13.28], [4.51, 6.82, 15.23], [-1.53, 4.28, 15.29], [1.27, 7.16, 15.29], [1.54, 9.7, 15.34], [4.31, 7.02, 17.3], [1.34, 9.89, 17.3], [2.9, 8.38, 17.3], [0.03, 11.17, 17.3], [-2.7, 5.33, 17.3], [0.18, 8.3, 17.3], [1.54, 9.7, 19.25], [1.27, 7.16, 19.3], [-1.53, 4.28, 19.3], [4.51, 6.82, 19.36], [-4.2, 4.15, 21.3], [-1.27, 1.26, 21.3], [-0.11, 11.19, 21.35], [2.96, 8.24, 21.29], [0.11, 8.24, 21.29], [-2.63, 5.47, 21.28], [4.35, 6.77, 23.29], [-1.41, 4.14, 23.78], [1.24, 7.05, 23.15], [1.41, 9.67, 23.39], [4.22, 6.89, 25.25], [1.3, 9.81, 25.22], [-2.62, 2.68, 25.31], [-5.53, 5.46, 25.27], [-2.77, 5.44, 25.2], [0.15, 8.39, 25.46], [0.15, 8.33, 48.84], [1.63, 6.92, 47.71], [-1.31, 9.76, 47.71], [-4.13, 6.91, 47.73], [-1.14, 4.0, 47.73], [0.18, 5.45, 46.31], [-2.54, 2.64, 46.3], [0.16, 8.34, 46.29], [-5.46, 5.46, 46.31], [-2.73, 8.28, 46.31], [0.34, 2.57, 46.45], [-4.03, 4.02, 44.93], [-1.24, 6.89, 44.93], [1.72, 4.0, 45.01], [-1.05, 1.14, 45.01], [0.15, 8.34, 43.57], [0.33, 2.57, 43.57], [1.61, 6.94, 42.18], [-1.3, 9.74, 42.18], [-4.16, 6.94, 42.18], [-1.12, 3.97, 42.18], [0.24, 5.46, 40.78], [-2.55, 2.57, 40.77], [0.16, 8.34, 40.8], [-5.53, 5.46, 40.78], [-2.73, 8.34, 40.77], [0.34, 2.57, 40.8], [-4.04, 4.02, 39.41], [-1.24, 6.89, 39.41], [1.73, 4.02, 39.41], [-1.06, 1.12, 39.41], [0.15, 8.34, 38.02], [0.33, 2.57, 38.02], [1.61, 6.94, 36.63], [-1.3, 9.74, 36.62], [-4.16, 6.94, 36.63], [-1.12, 3.97, 36.62], [0.24, 5.46, 35.23], [-2.55, 2.57, 35.21], [0.16, 8.34, 35.24], [-5.53, 5.46, 35.23], [-2.73, 8.34, 35.21], [0.34, 2.57, 35.24], [-4.04, 4.02, 33.86], [-1.24, 6.89, 33.86], [1.73, 4.02, 33.86], [-1.06, 1.12, 33.86], [0.16, 8.34, 32.43], [0.33, 2.57, 32.5], [1.6, 6.96, 31.02], [-1.27, 9.74, 31.03], [-4.16, 6.93, 31.13], [-1.13, 3.98, 31.12], [0.2, 5.46, 29.69], [-2.56, 2.65, 29.66], [0.16, 8.35, 29.59], [-5.45, 5.45, 29.67], [-2.72, 8.29, 29.7], [0.34, 2.58, 29.77], [-4.01, 4.05, 28.29], [-1.3, 6.84, 28.34], [1.75, 4.02, 28.38], [-1.05, 1.12, 28.36], [0.4, 2.56, 27.13]], "largest_force_eV_per_A": 0.074}, "notes_on_the_results": {"warnings": ["The slab of Cu₃TaSe₄ carries a field, by which its levels are put 0.14 eV higher at the interface than in its middle. The values are less sure for that.", "Cu₃TaSe₄'s bare levels, and so the dipole, are those of its partly filled plane, and may be far from a real surface's. So may the line-up, where the crystals hardly bond.", "Alone, the slab of Cu₃TaSe₄ has rearranged, moving an atom of Cu by 4.0 Å. Its bare levels are that slab's, and the work is measured against it.", "The joined cell is the search's own, and wasn't started again from the lower bare film, so it may not be the lowest. A lower one would have a higher work, and could have another line-up and dipole.", "The comparison with measurements had each search's own bare slabs and joined cell, so it doesn't test a work that is found this way.", "The comparison with measurements had no search of the whole zone, and took every spin–orbit shift from r²SCAN, so it doesn't test how the edges of Pb₂ZrTiO₆ are found here."]}, "run_times": ["structure search with the learned potential PET-MAD and D3 (164 atoms): 632 s on 16 vCPUs (AMD EPYC).", "r²SCAN+rVV10 potentials and edges of a bulk crystal in our DFT code, 2 runs (8 to 10 atoms): 5 to 7 s each on 16 vCPUs (AMD EPYC).", "HSE06 band edges of a bulk crystal in our DFT code, 2 runs (8 to 10 atoms): 12 to 39 s each on 16 vCPUs (AMD EPYC, Intel Xeon).", "r²SCAN+rVV10 relaxation of a slab in our DFT code, 5 runs (64 to 164 atoms): 44 to 1,129 s each on 16 vCPUs (AMD EPYC, Intel Xeon).", "r²SCAN+rVV10 single point of a slab in our DFT code, 5 runs (64 to 164 atoms): 80 to 1,448 s each on 16 vCPUs (AMD EPYC, Intel Xeon).", "r²SCAN+rVV10 relaxation of the film that starts from the table's slab in our DFT code (64 atoms): 102 s on 16 vCPUs (Intel Xeon).", "r²SCAN+rVV10 single point of the film that starts from the table's slab in our DFT code (64 atoms): 255 s on 16 vCPUs (Intel Xeon).", "HSE06 band edges of Pb₂ZrTiO₆, at listed points and over the zone, in our DFT code (10 atoms): 21 s on 16 vCPUs (AMD EPYC).", "HSE06 band edges of Pb₂ZrTiO₆ over the zone, without and with spin–orbit coupling, each started from r²SCAN, in our DFT code (10 atoms): 351 s on 16 vCPUs (Intel Xeon).", "HSE06 band edges of Cu₃TaSe₄, at listed points and over the zone, in our DFT code (8 atoms): 18 s on 16 vCPUs (AMD EPYC)."]}